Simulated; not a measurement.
{"formula": "MoSe4Br", "space_group": "P-1", "property": "Bader charges", "method": {"name": "r²SCAN+rVV10, with Bader's analysis of the density", "program": "our DFT code", "known_error": "In our tests on over 100 crystals, our DFT code's and VASP's mean charges of an element differed by 0.01 e in the median, and by about 0.3 e at most, in perchlorates, where our DFT code's match a calculation with all the electrons."}, "notes": ["Sites are numbered by element in the order of the structure's list, and are given only where an element's atoms differ by 0.05 e or more.", "A Bader charge is not an oxidation state: in a salt it's usually smaller, and in an alloy it also counts how the atoms share the space.", "Our own script averages the atoms' charges, and gives any maximum of the density on a bond between two like atoms of a non-metal or metalloid to those atoms.", "The remaining notes are on the crystal's structure and ground state.", "The gap in r²SCAN+rVV10 is typically 20 to 30% too narrow, by our tests."], "structure": {"cell": {"a": 6.389, "b": 7.322, "c": 7.753, "alpha": 114.04, "beta": 104.48, "gamma": 100.16}, "sites": [["Mo", "2i", 0.2207, 0.0004, 0.499], ["Se", "2i", 0.0252, 0.8459, 0.6791], ["Se", "2i", 0.1255, 0.3289, 0.6955], ["Se", "2i", 0.3912, 0.8995, 0.2034], ["Se", "2i", 0.4614, 0.7554, 0.5397], ["Br", "2i", 0.2554, 0.3815, 0.0811]], "relaxed_in": "r²SCAN+rVV10", "starting_structure": "a guess, made by putting other elements into another crystal's structure, and relaxing or resizing it with learned potentials"}, "values": {"mean_charges_e": {"Mo": 1.2, "Se": -0.18, "Br": -0.48}, "charges_of_unlike_sites_e": {"Se1": -0.31, "Se2": -0.09, "Se3": -0.16, "Se4": -0.17}, "mean_basin_volumes_Å3": {"Mo": 13.0, "Se": 26.4, "Br": 33.8}}, "ground_state": {"method": "r²SCAN+rVV10", "program": "our DFT code", "energy_above_hull_meV_per_atom": 0, "magnetic_order": "none"}, "run_times": {"this_property": ["Our DFT code, r²SCAN+rVV10 single point with Bader charges (12 atoms, 150 k-points): 33 s on 16 vCPUs (Intel Xeon)."]}}